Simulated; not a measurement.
{"formula": "Y5Pd4Ge6", "space_group": "Immm", "property": "Bader charges", "method": {"name": "r²SCAN, with Bader's analysis of the density", "program": "our DFT code", "known_error": "In our tests on over 100 crystals, our DFT code's and VASP's mean charges of an element differed by 0.01 e in the median, and by about 0.3 e at most, in perchlorates, where our DFT code's match a calculation with all the electrons."}, "notes": ["Sites are numbered by element in the order of the structure's list, and are given only where an element's atoms differ by 0.05 e or more.", "A Bader charge is not an oxidation state: in a salt it's usually smaller, and in an alloy it also counts how the atoms share the space.", "Our own script averages the atoms' charges, and gives any maximum of the density on a bond between two like atoms of a non-metal or metalloid to those atoms.", "Electrons between the atoms, as in an electride, count as an atom's unless the density has a maximum there."], "values": {"mean_charges_e": {"Y": 1.68, "Pd": -0.82, "Ge": -0.85}, "charges_of_unlike_sites_e": {"Y1": 1.71, "Y2": 1.65, "Y3": 1.68, "Ge1": -1.07, "Ge2": -0.74}, "mean_basin_volumes_Å3": {"Y": 15.7, "Pd": 21.7, "Ge": 21.7}}, "structure": {"cell": {"a": 4.223, "b": 9.933, "c": 14.096}, "sites": [["Y", "2a", 0, 0, 0], ["Y", "4h", 0, 0.1758, 0.5], ["Y", "4i", 0, 0, 0.2728], ["Pd", "8l", 0, 0.2667, 0.1682], ["Ge", "4j", 0.5, 0, 0.4109], ["Ge", "8l", 0, 0.3729, 0.3508]], "relaxed_in": "r²SCAN", "starting_structure": "a guess, made by putting other elements into another crystal's structure, and relaxing or resizing it with learned potentials"}, "ground_state": {"method": "r²SCAN", "program": "our DFT code", "energy_above_hull_meV_per_atom": 0, "magnetic_order": "none"}, "run_times": {"this_property": ["Our DFT code, r²SCAN single point with Bader charges (15 atoms, 288 k-points): 18 s on 16 vCPUs (AMD EPYC)."]}}